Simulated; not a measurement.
{"reaction": "TaI5 + GeH4 → TaHI4 + GeH3I", "what": "Exchange of ligands in the gas: I on Ta changes places with H on the Ge of GeH4.", "about": "One reaction of two uncharged molecules in the gas. The first is a precursor for atomic layer or chemical vapour deposition, a fragment of one or the product of its earlier exchanges, and the other a co-reactant, etchant, by-product or radical that it may meet. Such reactions run where doses overlap, and are only analogues of those on a surface. The reaction was listed by rule, so the same pair may react faster in another way, and its molecules may never have been made. Each is taken as a monomer, though some, such as BH3 and many of Al's, dimerise. Formulas show which atoms are joined, and no multiple bonds.", "method": {"program": "PySCF 2.15.1, in Gaussian basis sets with density fitting. Elements beyond Kr have scalar-relativistic core potentials, and lighter ones no relativity.", "search": "The learned potential OrbMol-v2 searched each molecule's shapes, conformers and spins. It sought the path from random guesses with the bonds half made, and by drawing the free molecules together, and followed each saddle down on both sides. Isomers of one complex are taken to interconvert freely.", "structures": "The lowest few forms of each molecule and the lowest path's saddles were relaxed in ωB97X-D3(BJ), in def2-TZVP with def2-SVP on C and H. So were that path's intermediates, and the reactants' complex and the deepest one where the potential binds them by over 34 kJ/mol, in one whole spin. That functional also gave the harmonic vibrations (by finite differences), the dipoles, the Mayer bond orders and the Hirshfeld charges, whose free atoms are spherical, spin-restricted Hartree–Fock ones.", "energies": "Single points on those structures in def2-TZVPD, with no counterpoise correction. ωB97M-V is the main method, and each molecule has the spin that is lowest in it. Open shells are unrestricted, and so is a singlet saddle, pair's complex or molecule with a partly filled d shell, where ωB97X-D3(BJ) finds that lower. Those states were tested for stability only in that functional, from which the others start. The d⁰ molecules of Cr, Ru and Os were tested too, unless a doubt says otherwise, but are taken as open shells only where all four functionals prefer that by 8 kJ/mol or more, since exact exchange favours it. Other singlet molecules are restricted and untested. r²SCAN has no exact exchange, and usually puts barriers too low. Spin–orbit coupling is left out, but for the levels of free O, OH and halogen atoms, which are from separate first-order PBE0 runs in our DFT code.", "CCSD(T)": "On restricted Hartree–Fock orbitals with a frozen core, in def2-TZVPP, plus MP2's change on going to def2-QZVPP. It isn't extrapolated to a complete basis. Transition metals' outer s and p shells, and the d shells of Ga to Br and In to I, are correlated in these valence bases with no counterpoise correction, which overbinds their saddles and complexes (by up to 26 kJ/mol, or 39%, in a few tests in MP2).", "thermal_terms": "Ideal gases at 1 bar, of rigid rotors with unscaled harmonic vibrations, each in one conformer. The entropy of modes under about 100 cm⁻¹ is damped by Grimme's formula. All the methods share these terms.", "rates": "Transition-state theory from the free reactants over each saddle, with Eckart's tunnelling. That is in series with their meeting, as hard spheres 5 Å across, and with the products' parting, by detailed balance with such a meeting (or for a single product, with its falling apart at kT/h). They're forward rates, in the limit of high pressure, with any complex in a steady state. An error of 10 kJ/mol changes one eightfold at 300 °C. The shared entropies' error can be tenfold too, and isn't in the spread."}, "known_errors": ["Against measurements on small molecules, ωB97M-V missed three of our five marks. Its reaction enthalpies are off by 7 kJ/mol on average (8%) in 27 cases with no transition metal, which passed, and by 20 (24%) in 14 with one, which missed. Its 16 rates of abstraction are off threefold on average, which passed. Its 12 other rates are off twentyfold, and their changes between like cases by 106%, which missed. The worst are its only two of transition metals: Ti(NMe2)4 with NH3 is ten million times too slow, for no known reason, and Fe(CO)4 with H2, which changes spin, 20,000 times too fast. Its 20 activation energies are off by 7 kJ/mol (42%), which missed. In that order CCSD(T), which lacks that Ti case, is off by 6%, 16%, elevenfold, eightfold and 21%. Four more cases have no calculated rate. Nearly all the rates are of silanes and germanes, and none is of Mo, W, Ru, Rh or Ir, nor of an exchange between centres, a silylation, an addition to an oxo or a transfer of O.", "In 47 random cases with a rate, most of them small, a separate search from other random starts gave one over ten times higher in 1 (2%), by 300,000 times, and over ten times lower in 2.", "DFT refines only the potential's lowest saddle for a stage, unless that fails. "], "molecules": {"TaI5": {"spin": "singlet", "reacting_bonds": ["Ta–I 2.61 Å, order 1.26"], "charges_e": ["Ta +0.34"], "dipole_D": 0.01, "symmetry_number": 6}, "GeH4": {"spin": "singlet", "reacting_bonds": ["Ge–H 1.53 Å, order 0.96"], "charges_e": ["Ge +0.24"], "dipole_D": 0.0, "symmetry_number": 12}, "TaHI4": {"spin": "singlet", "reacting_bonds": ["Ta–H 1.72 Å, order 0.93"], "charges_e": ["Ta +0.34"], "dipole_D": 0.78, "symmetry_number": 2}, "GeH3I": {"spin": "singlet", "reacting_bonds": ["Ge–I 2.49 Å, order 1.04"], "charges_e": ["Ge +0.27"], "dipole_D": 1.6, "symmetry_number": 3}}, "reaction_enthalpy_at_298_K_kJ_mol": {"ωB97M-V": 12.9, "PW6B95-D3(BJ)": 29.4, "PBE0-D3(BJ)": 21.5, "r²SCAN-D4": 21.4, "CCSD(T)": 28.4, "range": "16.5 kJ/mol, 73% of their mean size", "signs": "agree"}, "of_which_zero_point_kJ_mol": 3.4, "reaction_entropy_at_298_K_J_mol_K": 30.5, "ωB97M-V_reaction_free_energy_at_1_bar_kJ_mol": {"100 °C": 1.1, "200 °C": -2.5, "300 °C": -6.2, "400 °C": -9.9}, "paths": [{"whole_spin": "singlet", "tries": 216, "path": "The lowest found. A lower one may exist.", "stages": [{"saddle_between": "the reactants' complex and the products' complex, by descents in DFT", "imaginary_mode_cm-1": "236i", "enthalpy_over_the_free_reactants_at_298_K_kJ_mol": {"ωB97M-V": 69.9, "PW6B95-D3(BJ)": 62.3, "PBE0-D3(BJ)": 62.5, "r²SCAN-D4": 77.5, "range": "15.2 kJ/mol, 22% of their mean size", "signs": "agree"}, "of_which_zero_point_kJ_mol": 4.9, "entropy_at_298_K_J_mol_K": -144.6, "parting": ["Ta–I 2.85 Å, order 0.71", "Ge–H 1.81 Å, order 0.30"], "forming": ["Ta–H 1.81 Å, order 0.55", "Ge–I 2.78 Å, order 0.56"], "other_bonds_between_the_two": ["Ta–Ge 3.37 Å, order 0.18"], "charge_on_the_first_reactants_atoms_e": -0.04, "structure_Å": "Ta 0.00 0.00 0.00; I 0.27 -0.63 -2.58; I -0.53 1.55 2.07; I 2.26 1.69 -0.40; I 1.68 -1.69 1.07; I -2.34 -1.13 0.10; Ge 0.14 2.87 -1.76; H -0.57 1.53 -0.76; H -0.21 3.91 -0.69; H 1.22 3.36 -2.74; H -1.06 2.46 -2.64"}], "lowest_complexes_found": [{"what": "the products' complex", "enthalpy_over_the_free_reactants_at_298_K_kJ_mol": {"ωB97M-V": -7.4, "PW6B95-D3(BJ)": -1.1, "PBE0-D3(BJ)": -2.3, "r²SCAN-D4": 14.8, "range": "22.2 kJ/mol, of values near zero", "signs": "differ"}, "entropy_at_298_K_J_mol_K": -137.8, "parting": ["Ta–I 2.97 Å, order 0.48", "Ge–H 2.68 Å, order 0.03"], "forming": ["Ta–H 1.73 Å, order 0.89", "Ge–I 2.51 Å, order 0.93"], "charge_on_the_first_reactants_atoms_e": -0.06}]}], "rates": {"°C": [100, 200, 300, 400], "log10_rate_constant_cm3_per_molecule_and_s": {"ωB97M-V": [-23.8, -21.6, -20.1, -19.1], "PW6B95-D3(BJ)": [-22.7, -20.8, -19.5, -18.5], "PBE0-D3(BJ)": [-22.8, -20.8, -19.5, -18.5], "r²SCAN-D4": [-24.9, -22.4, -20.8, -19.7], "range": [2.2, 1.6, 1.3, 1.2]}, "ωB97M-V_log10_chance_per_collision": [-14.2, -12.1, -10.7, -9.7], "ωB97M-V_limited_at_300_°C_by": "a saddle", "ωB97M-V_tunnelling_factor_at_the_highest_saddle": [1.0, 1.0, 1.0, 1.0]}, "run_times": ["search over shapes, conformers and spins, with the learned potential OrbMol-v2, 4 runs (5 to 6 atoms): 10 to 24 s each on 4 vCPUs (AMD EPYC, Intel Xeon).", "ωB97X-D3(BJ) relaxations and vibrations, and single points in four functionals, in PySCF, 2 runs (6 atoms): 664 to 1,069 s each on 8 vCPUs (AMD EPYC).", "ωB97X-D3(BJ) relaxations and vibrations, and single points in four functionals, in PySCF, 2 runs (5 atoms): 24 to 99 s each on 4 vCPUs (AMD EPYC).", "search for a reaction's path, with the learned potential OrbMol-v2, 2 runs (11 atoms): 321 to 327 s each on 16 vCPUs (AMD EPYC).", "ωB97X-D3(BJ) saddle search and vibrations, and single points in four functionals, in PySCF (11 atoms): 6,852 s on 16 vCPUs (AMD EPYC).", "ωB97X-D3(BJ) relaxation of a complex, its vibrations, and single points in four functionals, in PySCF (11 atoms): 1,508 s on 16 vCPUs (AMD EPYC).", "CCSD(T) in a triple-zeta basis, and MP2 in that and a quadruple-zeta one, in PySCF (6 atoms): 3,998 s on 32 vCPUs (AMD EPYC).", "CCSD(T) in a triple-zeta basis, and MP2 in that and a quadruple-zeta one, in PySCF, 2 runs (5 atoms): 44 to 60 s each on 4 vCPUs (AMD EPYC).", "CCSD(T) in a triple-zeta basis, and MP2 in that and a quadruple-zeta one, in PySCF (6 atoms): 2,129 s on 16 vCPUs (Intel Xeon)."]}